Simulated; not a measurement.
{"formula": "CsGaH2", "space_group": "Pnma", "property": "band gap", "method": {"name": "HSE06, without phonons or spin–orbit coupling, but for the values that name the coupling", "program": "dft", "known_error": "In our tests on 150 semiconductors to which it gave 1 to 4 eV, HSE06 missed the measured gap by 0.3 eV on average, and was up to about 1 eV too narrow in ionic ones."}, "notes": ["Coordinates of k are in the reciprocal axes of the conventional cell."], "structure": {"cell": {"a": 7.858, "b": 4.555, "c": 9.994}, "sites": [["Cs", "4c", 0.1213, 0.25, 0.1748], ["Ga", "4c", 0.0603, 0.25, 0.5302], ["H", "4c", 0.1015, 0.25, 0.6922], ["H", "4c", 0.261, 0.25, 0.4772]], "relaxed_in": "r²SCAN", "starting_structure": "a guess, made by putting other elements into another crystal's structure, and relaxing or resizing it with learned potentials"}, "values": {"band_gap_eV": 1.95, "gap_type": "direct", "valence_top_at": "Γ", "conduction_bottom_at": "Γ", "least_direct_gap_eV": 1.95, "band_gap_with_spin_orbit_eV": 1.95}, "ground_state": {"method": "r²SCAN", "program": "dft", "energy_above_hull_meV_per_atom": 0, "band_gap_eV": 1.59, "magnetic_order": "none"}, "notes_on_the_results": {"notes": ["The conduction bands are as low at a point near k = (0, 0.44, 0), to within 0.01 eV.", "Spin–orbit coupling doesn't change the gap in r²SCAN on this structure, and so is taken not to change HSE06's."]}, "run_times": {"this_property": ["HSE06 single point with band energies (16 atoms, 45 k-points, bands at 6 k-points): 30 s on 16 vCPUs (Intel Xeon).", "r²SCAN+SOC single point with band energies (16 atoms, 45 k-points, with a search for the band edges over many further k-points): 17 s on 16 vCPUs (Intel Xeon).", "Together these used 13 vCPU-minutes.", "Of these, the runs added for a study of the band edges with spin–orbit coupling (methods run: r²SCAN+SOC) used 4.5 vCPU-minutes.", "A calculation may also rest on runs that weren't added for it."]}}